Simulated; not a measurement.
{"formula": "K2Ac2Ti3O10", "space_group": "I4/mmm", "property": "band gap", "method": {"name": "HSE06, without phonons or spin–orbit coupling, but for the values that name the coupling", "program": "dft", "known_error": "In our tests on 25 oxides of early transition metals to which it gave 2 to 4 eV, HSE06 missed the measured gap, mostly an edge of absorption, by 0.4 eV on average, and was usually too wide."}, "notes": ["The change that spin–orbit coupling makes to the gap is from HSE06 made self-consistent with it.", "Coordinates of k are in the reciprocal axes of the conventional cell."], "structure": {"cell": {"a": 3.917, "c": 30.072}, "sites": [["K", "4e", 0, 0, 0.2922], ["Ac", "4e", 0, 0, 0.4279], ["Ti", "2a", 0, 0, 0], ["Ti", "4e", 0, 0, 0.1432], ["O", "4c", 0, 0.5, 0], ["O", "4e", 0, 0, 0.0642], ["O", "4e", 0, 0, 0.2008], ["O", "8g", 0, 0.5, 0.1302]], "relaxed_in": "r²SCAN", "starting_structure": "a guess, made by putting other elements into another crystal's structure, and relaxing or resizing it with learned potentials"}, "values": {"band_gap_eV": 3.53, "gap_type": "indirect", "valence_top_at": "zone-boundary point k = (0.5, 0.5, 0)", "conduction_bottom_at": "zone-boundary point k = (0, 0, 1)", "least_direct_gap_eV": 3.59, "least_direct_gap_at": "Γ", "band_gap_with_spin_orbit_eV": 3.47, "gap_type_with_spin_orbit": "direct, or nearly so", "least_direct_gap_with_spin_orbit_eV": 3.47}, "ground_state": {"method": "r²SCAN", "program": "dft", "energy_above_hull_meV_per_atom": 0, "band_gap_eV": 2.46, "band_gap_with_spin_orbit_eV": 2.41, "magnetic_order": "none"}, "run_times": {"this_property": ["HSE06 single point with band energies (17 atoms, 49 k-points, bands at 5 k-points): 33 s on 32 vCPUs (Intel Xeon).", "HSE06 single point with band energies (17 atoms, 25 k-points, bands at 2 k-points): 10 s on 16 vCPUs (AMD EPYC).", "HSE06+SOC single point with band energies (17 atoms, 25 k-points, bands at 2 k-points): 7.4 min on 32 vCPUs (Intel Xeon).", "Together these used 4.3 vCPU-hours."]}}